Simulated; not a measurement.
{"formula": "LaGaSb2", "space_group": "P6/mmm", "property": "plasma frequency and Fermi velocity", "method": {"name": "r²SCAN+rVV10", "program": "The DFT code and BoltzTraP2 26.3.1", "known_error": "In our tests on 28 metals, its plasma frequencies missed the measured ones by 13% in the median and were mostly too high, most of all in the magnets Fe and FeSn, at 1.7 and 2.6 times the measured."}, "notes": ["BoltzTraP2 interpolated the bands from 1364 irreducible k-points. The sums over the Fermi surface are at 300 K, without spin–orbit coupling. The plasma frequency is Drude's, unscreened. All electrons are taken to have one mean free path λ, which isn't calculated. Correlations that make electrons heavier are left out."], "structure": {"cell": {"a": 13.395, "c": 4.217}, "sites": [["La", "6l", 0.2263, 0.4526, 0], ["Ga", "6j", 0.1839, 0, 0], ["Sb", "1b", 0, 0, 0.5], ["Sb", "2d", "1/3", "2/3", 0.5], ["Sb", "3f", 0.5, 0, 0], ["Sb", "6k", 0.329, 0, 0.5]], "relaxed_in": "r²SCAN+rVV10", "starting_structure": "a guess, made by putting other elements into another crystal's structure, and relaxing or resizing it with learned potentials"}, "values": {"plasma_frequency_eV": 3.29, "rms_fermi_velocity_1e5_m_per_s": 6.82, "resistivity_times_mean_free_path_1e-16_ohm_m2": 33.8, "lowest_plasma_frequency_eV": 2.26, "highest_plasma_frequency_eV": 4.72, "resistivity_times_mean_free_path_along_best_axis_1e-16_ohm_m2": 18.0, "resistivity_times_mean_free_path_along_worst_axis_1e-16_ohm_m2": 59.9}, "ground_state": {"method": "r²SCAN+rVV10", "program": "dft", "energy_above_hull_meV_per_atom": 37, "magnetic_order": "none"}, "notes_on_the_results": {"notes": ["The plasma frequency is 2.26 eV in the ab plane and 4.72 along c, with a root mean square of 3.29. On their own k-mesh, these sums have 0.24 states per eV and atom at the Fermi level.", "The resistivity times λ is 59.9 × 10⁻¹⁶ Ω m² in the ab plane and 18.0 along c, with a harmonic mean of 33.8."]}, "run_times": {"this_property": ["r²SCAN+rVV10 single point with band energies, 12 runs (24 atoms, 90 k-points): from 24 s (bands at 45 k-points) to 2.2 min (bands at 682 k-points) on 16 vCPUs, summing to 16 min.", "BoltzTraP2, band interpolation and Boltzmann transport, 6 runs (24 atoms, 8 bands): from 5 s (24 irreducible k-points) to 12 s (1,364 irreducible k-points) on 4 vCPUs (AMD EPYC), summing to 42 s.", "Together these used 4.4 vCPU-hours."]}}